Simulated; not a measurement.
{"material": "P6₃/mmc Tb(0001) on F-43m AlSb(110)", "family": "metals on semiconductors and insulators", "design": {"substrate": "AlSb", "film": "Tb", "fit": 1}, "method": "One abrupt interface between two stoichiometric slabs in vacuum, at 0 K, with the film strained to the substrate. Indices are on the axes of each space group's standard setting. Each crystal was relaxed beforehand in r²SCAN+rVV10 in VASP. The learned potential PET-MAD ranked its faces and endings, and with D3 chose the arrangement, and but for magnetic metals and some other magnets set the film's thinning and inner displacements and each slab's far face, which DFT holds as they are. r²SCAN+rVV10 in our DFT code (PAW, 480 eV, dipole correction) relaxed up to 6 Å on each side of the interface, and the same atoms of each slab alone, for up to three pairs of endings. The values are those of the pair with the highest work of separation less the cost of its two cuts, which is the potential's less what the bare slabs gain in DFT. Band edges are those of the unstrained bulk crystals in HSE06, plus any spin–orbit shift from r²SCAN in VASP, lined up by the atoms' potentials in each slab's middle, and followed to the interface along any field there.", "check_against_measurements": {"summary": "The barriers were compared with published measurements on 249 pairs, whatever face was measured and with a pair's two barriers related by its measured gap, and were 0.45 eV off for electrons and 0.53 for holes (root mean square), with the largest misses on wide gaps. Their differences between two substrates under one metal beat predicting none, though for electrons only narrowly without the gaps of over 5 eV, but those between two metals on one substrate didn't: they were 0.44 eV off against 0.38, though 70% of those measured at 0.2 eV or more had the right sign. The works were compared with those of 62 pairs, mostly from liquid drops on ceramics or glass and then raised by 28% (the median by which the solid metals' calculated surface energies exceed their liquids' measured surface tensions), and were 0.76 J/m² too high on average, most of all on nitrides, SiC and diamond, and their differences were worse than predicting none (1.04 against 0.54 J/m²). The dipole is unchecked. Where two metals' barriers were calculated to differ by 0.65 eV or more, the measured difference was typically a third of that, so a ranking of metals is the calculation's, and may not hold in real contacts. The 25 electron barriers that were calculated at 0.6 eV or less, with 1.5 eV or more for holes, were 0.5 eV too low on average. About a fifth of the library was added after this comparison: most of its magnets, ordered alloys and semimetals, every crystal of over 24 atoms, and those with Pr, Nd or a noble gas. Eleven electron barriers with those metals, seven of them Cr's, were then 0.77 eV off, or 0.43 without Cr on BN, which was 2.2 eV too low. Three more were stopped unfinished.", "properties": {"electron barrier": {"bar": "missed, with an error in a change of substrate of 0.63 eV, against a bar of 0.40 and 1.31 for predicting no change", "least_change_taken_as_resolved": "0.65 eV"}, "hole barrier": {"bar": "missed, with an error in a change of substrate of 0.80 eV, against a bar of 0.40 and 1.71 for predicting no change", "least_change_taken_as_resolved": "0.8 eV"}}, "failed": {"a barrier's change between two metals on one substrate": "an error of 0.44 eV, against a bar of 0.40 and 0.38 for predicting no change", "work of separation": "an error in a change of 1.04 J/m², against a bar of 0.45 and 0.54 for predicting no change"}}, "known_limit": "Against measurements of liquid metals on crystals with a gap, this method's works of separation did worse than predicting no change. They are those of ideal, clean faces, and can be many times the measured ones, above all on diamond, SiC and nitrides. Where our DFT code holds a lanthanide's 4f shell in the core, it uses pslibrary's PAW files with an added f projector. That projector was set by agreement with VASP, so a repeat in VASP isn't wholly independent. Our DFT code often warns that a k-mesh, which is shifted off Γ, lacks the crystal's symmetry. For 107 bulk crystals with that warning, the HSE06 gaps were within 0.1 eV of VASP's. Its effect on the slabs is untested.", "warnings": ["The 4f electrons of Tb are held in the core, as for a trivalent atom, by pslibrary's PAW files with an added f projector that was set by agreement with VASP.", "Nothing tests how far the two crystals would react in time, or whether this interface could be grown. Other faces, endings or oxygen contents can give very different values."], "substrate": {"formula": "AlSb", "space_group": "F-43m", "lattice_lengths_A": [6.165, 6.165, 6.165], "face": "(110)", "cells_in_the_ending": 1, "outer_planes_before_relaxing": "AlSb, AlSb at 2.2 Å", "on_the_relaxed_bare_face": "each element's outermost atom lies at a depth of 0.0 Å for Sb and 0.8 Å for Al", "hse06_gap_eV": 1.55, "r2scan_rvv10_gap_without_spin_orbit_coupling_eV": 1.45, "spin_orbit_coupling_included": true, "bare_ionisation_energy_eV": 5.07, "bare_electron_affinity_eV": 3.51}, "film": {"formula": "Tb", "space_group": "P6_3/mmc", "lattice_lengths_A": [3.636, 3.636, 5.632], "face": "(0001)", "cells_in_the_ending": 1, "outer_planes_before_relaxing": "Tb, Tb at 2.8 Å", "note": "The lattice lengths are the unstrained crystal's, and the bare levels the strained film's.", "bare_work_function_eV": 3.37}, "fit": "12 cells of Tb(0001) on 5 of AlSb(110), with [1-210] along [1-11], in 134.4 Å² and 170 atoms; the film is strained by −0.1% and −2.1% in the plane and +0.9% along its normal", "values": {"electron_barrier_eV": 0.73, "hole_barrier_eV": 0.82, "work_of_separation_J_per_m2": 1.99, "shortest_distance_across_A": 2.95, "interface_dipole_eV": -0.87}, "standard_errors": {}, "definitions": {"electron_barrier_eV": "The substrate's conduction edge less the Fermi level.", "hole_barrier_eV": "The Fermi level less the substrate's valence edge.", "work_of_separation_J_per_m2": "The energy to part the interface into two relaxed slabs, with the film still strained.", "shortest_distance_across_A": "The shortest distance between an atom of the substrate and one of the film.", "interface_dipole_eV": "How far joining raises the film's levels against the substrate's, from where a common vacuum level puts them."}, "search": ["the learned potential PET-MAD, with D3's dispersion, relaxed 32 placings, and has a work of separation of 1.95 J/m² for this one", "AlSb ends, before relaxing and in one cell of its face, in AlSb, AlSb at 2.2 Å", "Tb ends, before relaxing and in one cell of its face, in Tb, Tb at 2.8 Å", "the potential has no spin, and was given Y in place of Tb"], "other_endings": [], "bonding": "shortest distance across 2.95 Å (Tb–Al, the film's atom first); contacts within 1.17 times their covalent radii and 0.7 Å of both atoms' shortest: Tb–Al 14.1 per nm² at 2.95–3.66 Å, Tb–Sb 14.1 per nm² at 2.97–3.68 Å", "structure": {"cell_A": [[-8.719, 6.165, 0.0], [-4.359, -12.33, 0.0], [0.0, 0.0, 50.4]], "symbols": "Al Sb Al Sb Al Sb Al Sb Al Sb Al Sb Al Sb Al Sb Al Sb Al Sb Al Sb Al Sb Al Sb Al Sb Al Sb Al Sb Al Sb Al Sb Al Sb Al Sb Al Sb Al Sb Al Sb Al Sb Al Sb Al Sb Al Sb Al Sb Al Sb Al Sb Al Sb Al Sb Al Sb Al Sb Al Sb Al Sb Al Sb Al Sb Al Sb Al Sb Al Sb Al Sb Al Sb Al Sb Al Sb Al Sb Al Sb Al Sb Al Sb Al Sb Al Sb Al Sb Al Sb Al Sb Al Sb Tb Tb Tb Tb Tb Tb Tb Tb Tb Tb Tb Tb Tb Tb Tb Tb Tb Tb Tb Tb Tb Tb Tb Tb Tb Tb Tb Tb Tb Tb Tb Tb Tb Tb Tb Tb Tb Tb Tb Tb Tb Tb Tb Tb Tb Tb Tb Tb Tb Tb Tb Tb Tb Tb Tb Tb Tb Tb Tb Tb", "substrate_atoms": 110, "positions_from_the_learned_potential_A": [[-8.73, -5.68, 8.15], [-6.54, -4.43, 7.34], [-6.54, -3.11, 9.67], [-8.72, -1.56, 9.81], [-8.72, -6.14, 11.97], [-6.54, -4.59, 11.92], [-6.54, -3.08, 14.13], [-8.72, -1.54, 14.13], [-8.72, -6.17, 16.31], [-6.54, -4.62, 16.31], [-6.54, -3.08, 18.49], [-8.72, -1.54, 18.49], [-8.72, -6.17, 20.67], [-6.54, -4.62, 20.67], [-6.54, -3.08, 22.85], [-8.72, -1.54, 22.85], [-8.67, -6.1, 24.94], [-6.51, -4.59, 25.04], [-6.58, -3.0, 27.18], [-8.74, -1.42, 27.37], [-8.68, -6.54, 29.42], [-6.73, -4.49, 29.42], [-8.73, 0.49, 8.15], [-6.54, 1.73, 7.34], [-6.54, 3.06, 9.67], [-8.72, 4.61, 9.81], [-8.72, 0.02, 11.97], [-6.54, 1.57, 11.92], [-6.54, 3.08, 14.13], [-8.72, 4.62, 14.13], [-8.72, 0.0, 16.31], [-6.54, 1.54, 16.31], [-6.54, 3.08, 18.49], [-8.72, 4.62, 18.49], [-8.72, -0.0, 20.67], [-6.54, 1.54, 20.67], [-6.54, 3.08, 22.85], [-8.72, 4.62, 22.85], [-8.77, -0.03, 25.05], [-6.54, 1.44, 24.97], [-6.48, 3.19, 26.92], [-8.76, 4.5, 26.84], [-7.95, 0.09, 29.54], [-6.46, 2.62, 29.5], [-4.37, -5.68, 8.15], [-2.18, -4.43, 7.34], [-2.18, -3.11, 9.67], [-4.36, -1.56, 9.81], [-4.36, -6.14, 11.97], [-2.18, -4.59, 11.92], [-2.18, -3.08, 14.13], [-4.36, -1.54, 14.13], [-4.36, -6.17, 16.31], [-2.18, -4.62, 16.31], [-2.18, -3.08, 18.49], [-4.36, -1.54, 18.49], [-4.36, -6.17, 20.67], [-2.18, -4.62, 20.67], [-2.18, -3.08, 22.85], [-4.36, -1.54, 22.85], [-4.4, -6.23, 25.05], [-2.25, -4.68, 24.99], [-2.26, -3.06, 27.07], [-4.41, -1.44, 27.31], [-4.43, -6.08, 29.44], [-2.25, -4.3, 29.42], [-4.37, 0.49, 8.15], [-6.54, -10.6, 7.34], [-6.54, -9.27, 9.67], [-8.72, -7.72, 9.81], [-4.36, 0.02, 11.97], [-6.54, -10.76, 11.92], [-6.54, -9.25, 14.13], [-8.72, -7.71, 14.13], [-4.36, 0.0, 16.31], [-6.54, -10.79, 16.31], [-6.54, -9.25, 18.49], [-8.72, -7.71, 18.49], [-4.36, -0.0, 20.67], [-6.54, -10.79, 20.67], [-6.54, -9.25, 22.85], [-8.72, -7.71, 22.85], [-4.34, -0.03, 25.02], [-2.19, 1.55, 25.01], [-6.52, -9.34, 27.23], [-8.62, -7.69, 27.03], [-5.16, 0.08, 29.46], [-1.91, 1.23, 29.28], [-4.37, -11.84, 8.15], [-10.9, -4.43, 7.34], [-10.9, -3.11, 9.67], [-4.36, -7.72, 9.81], [-4.36, -12.31, 11.97], [-10.9, -4.59, 11.92], [-10.9, -3.08, 14.13], [-4.36, -7.71, 14.13], [-4.36, -12.33, 16.31], [-10.9, -4.62, 16.31], [-10.9, -3.08, 18.49], [-4.36, -7.71, 18.49], [-8.72, 6.17, 20.67], [-10.9, -4.62, 20.67], [-10.9, -3.08, 22.85], [-4.36, -7.71, 22.85], [-4.34, -12.22, 24.91], [-10.85, -4.56, 25.08], [-10.87, -3.14, 27.37], [-4.35, -7.77, 27.32], [-8.81, 5.22, 29.32], [-11.23, -5.11, 29.29], [-6.76, -2.48, 43.06], [-7.96, -4.19, 40.3], [-6.76, -2.5, 37.41], [-7.84, -4.22, 34.52], [-6.69, -2.26, 31.55], [-7.13, -6.08, 43.06], [-8.32, -7.78, 40.3], [-7.12, -6.09, 37.41], [-8.38, -7.83, 34.57], [-6.85, -6.43, 31.86], [-7.49, -9.68, 43.06], [-4.33, 0.95, 40.3], [-7.49, -9.69, 37.41], [-4.22, 0.9, 34.51], [-7.9, -9.72, 31.35], [-3.49, -0.94, 43.06], [-4.69, -2.64, 40.3], [-3.49, -0.95, 37.41], [-4.72, -2.53, 34.5], [-3.13, -1.14, 31.24], [-3.86, -4.54, 43.06], [-5.05, -6.24, 40.3], [-3.86, -4.55, 37.41], [-4.96, -6.25, 34.68], [-3.99, -4.5, 31.91], [-4.22, -8.14, 43.06], [-5.42, -9.84, 40.3], [-4.22, -8.15, 37.41], [-5.51, -9.71, 34.37], [-4.21, -8.73, 30.86], [-4.58, -11.73, 43.06], [-1.42, -1.1, 40.3], [-4.58, -11.74, 37.41], [-1.41, -1.18, 34.5], [-4.57, -11.77, 31.87], [-9.31, 3.17, 43.06], [-1.78, -4.7, 40.3], [-9.3, 3.16, 37.41], [-1.75, -4.69, 34.56], [-9.07, 2.97, 31.57], [-9.67, -0.43, 43.06], [-10.87, -2.13, 40.3], [-9.67, -0.44, 37.41], [-10.96, -2.23, 34.39], [-9.98, -0.46, 31.69], [-10.03, -4.03, 43.06], [-11.23, -5.73, 40.3], [-10.03, -4.04, 37.41], [-11.2, -5.7, 34.59], [-9.66, -4.12, 31.65], [-10.4, -7.62, 43.06], [-7.23, 3.01, 40.3], [-10.39, -7.63, 37.41], [-7.21, 3.01, 34.59], [-10.47, -7.5, 31.69], [-6.4, 1.11, 43.06], [-7.6, -0.59, 40.3], [-6.4, 1.1, 37.41], [-7.74, -0.68, 34.63], [-6.45, 0.86, 31.99]], "relaxed_positions_A": [[-8.73, -5.68, 8.15], [-6.54, -4.43, 7.34], [-6.54, -3.11, 9.67], [-8.72, -1.56, 9.81], [-8.72, -6.14, 11.97], [-6.54, -4.59, 11.92], [-6.54, -3.08, 14.13], [-8.72, -1.54, 14.13], [-8.72, -6.17, 16.31], [-6.54, -4.62, 16.31], [-6.54, -3.08, 18.49], [-8.72, -1.54, 18.49], [-8.72, -6.17, 20.67], [-6.54, -4.62, 20.67], [-6.54, -3.08, 22.85], [-8.72, -1.54, 22.85], [-8.67, -6.09, 24.96], [-6.51, -4.57, 25.06], [-6.59, -3.01, 27.24], [-8.75, -1.44, 27.44], [-8.65, -6.6, 29.46], [-6.71, -4.57, 29.43], [-8.73, 0.49, 8.15], [-6.54, 1.73, 7.34], [-6.54, 3.06, 9.67], [-8.72, 4.61, 9.81], [-8.72, 0.02, 11.97], [-6.54, 1.57, 11.92], [-6.54, 3.08, 14.13], [-8.72, 4.62, 14.13], [-8.72, 0.0, 16.31], [-6.54, 1.54, 16.31], [-6.54, 3.08, 18.49], [-8.72, 4.62, 18.49], [-8.72, 0.0, 20.67], [-6.54, 1.54, 20.67], [-6.54, 3.08, 22.85], [-8.72, 4.62, 22.85], [-8.76, -0.06, 25.09], [-6.54, 1.44, 24.97], [-6.47, 3.18, 26.94], [-8.75, 4.5, 26.88], [-7.95, 0.19, 29.56], [-6.46, 2.66, 29.54], [-4.37, -5.68, 8.15], [-2.18, -4.43, 7.34], [-2.18, -3.11, 9.67], [-4.36, -1.56, 9.81], [-4.36, -6.14, 11.97], [-2.18, -4.59, 11.92], [-2.18, -3.08, 14.13], [-4.36, -1.54, 14.13], [-4.36, -6.17, 16.31], [-2.18, -4.62, 16.31], [-2.18, -3.08, 18.49], [-4.36, -1.54, 18.49], [-4.36, -6.17, 20.67], [-2.18, -4.62, 20.67], [-2.18, -3.08, 22.85], [-4.36, -1.54, 22.85], [-4.39, -6.21, 25.05], [-2.23, -4.68, 24.99], [-2.26, -3.07, 27.09], [-4.41, -1.44, 27.34], [-4.43, -6.12, 29.45], [-2.3, -4.27, 29.44], [-4.37, 0.49, 8.15], [-6.54, -10.6, 7.34], [-6.54, -9.27, 9.67], [-8.72, -7.72, 9.81], [-4.36, 0.02, 11.97], [-6.54, -10.76, 11.92], [-6.54, -9.25, 14.13], [-8.72, -7.71, 14.13], [-4.36, 0.0, 16.31], [-6.54, -10.79, 16.31], [-6.54, -9.25, 18.49], [-8.72, -7.71, 18.49], [-4.36, 0.0, 20.67], [-6.54, -10.79, 20.67], [-6.54, -9.25, 22.85], [-8.72, -7.71, 22.85], [-4.34, -0.04, 25.05], [-2.19, 1.55, 25.02], [-6.5, -9.34, 27.26], [-8.61, -7.7, 27.05], [-5.2, 0.12, 29.48], [-1.86, 1.23, 29.28], [-4.37, -11.84, 8.15], [-10.9, -4.43, 7.34], [-10.9, -3.11, 9.67], [-4.36, -7.72, 9.81], [-4.36, -12.31, 11.97], [-10.9, -4.59, 11.92], [-10.9, -3.08, 14.13], [-4.36, -7.71, 14.13], [-4.36, -12.33, 16.31], [-10.9, -4.62, 16.31], [-10.9, -3.08, 18.49], [-4.36, -7.71, 18.49], [-8.72, 6.17, 20.67], [-10.9, -4.62, 20.67], [-10.9, -3.08, 22.85], [-4.36, -7.71, 22.85], [-4.34, -12.23, 24.94], [-10.86, -4.56, 25.08], [-10.89, -3.15, 27.39], [-4.35, -7.73, 27.3], [-8.73, 5.25, 29.37], [-11.18, -5.06, 29.35], [-6.76, -2.51, 42.96], [-7.96, -4.21, 40.2], [-6.76, -2.52, 37.31], [-7.77, -4.23, 34.5], [-6.67, -2.21, 31.36], [-7.13, -6.11, 42.96], [-8.32, -7.81, 40.2], [-7.12, -6.12, 37.31], [-8.42, -7.86, 34.54], [-6.84, -6.53, 31.92], [-7.49, -9.7, 42.96], [-4.33, 0.93, 40.2], [-7.49, -9.71, 37.31], [-4.16, 0.9, 34.47], [-7.95, -9.71, 31.26], [-3.49, -0.97, 42.96], [-4.69, -2.67, 40.2], [-3.49, -0.98, 37.31], [-4.75, -2.45, 34.39], [-3.09, -1.21, 31.1], [-3.86, -4.56, 42.96], [-5.05, -6.26, 40.2], [-3.86, -4.57, 37.31], [-4.94, -6.28, 34.67], [-4.02, -4.54, 31.94], [-4.22, -8.16, 42.96], [-5.42, -9.86, 40.2], [-4.22, -8.17, 37.31], [-5.56, -9.66, 34.33], [-4.23, -8.74, 30.95], [-4.58, -11.76, 42.96], [-1.42, -1.13, 40.2], [-4.58, -11.77, 37.31], [-1.44, -1.21, 34.45], [-4.61, -11.79, 31.93], [-9.31, 3.14, 42.96], [-1.78, -4.72, 40.2], [-9.3, 3.13, 37.31], [-1.74, -4.69, 34.51], [-9.06, 2.92, 31.56], [-9.67, -0.45, 42.96], [-10.87, -2.15, 40.2], [-9.67, -0.46, 37.31], [-11.02, -2.27, 34.33], [-10.05, -0.49, 31.62], [-10.03, -4.05, 42.96], [-11.23, -5.75, 40.2], [-10.03, -4.06, 37.31], [-11.2, -5.7, 34.58], [-9.6, -4.11, 31.74], [-10.4, -7.65, 42.96], [-7.23, 2.98, 40.2], [-10.39, -7.66, 37.31], [-7.22, 3.04, 34.54], [-10.49, -7.44, 31.72], [-6.4, 1.09, 42.96], [-7.6, -0.61, 40.2], [-6.4, 1.08, 37.31], [-7.77, -0.74, 34.55], [-6.44, 0.84, 32.07]], "largest_force_eV_per_A": 0.061}, "run_times": ["structure search with the learned potential PET-MAD and D3 (170 atoms): 440 s on 16 vCPUs (AMD EPYC).", "r²SCAN+rVV10 potentials and edges of a bulk crystal in our DFT code (2 atoms): 8 s on 16 vCPUs (AMD EPYC).", "HSE06 band edges of a bulk crystal in our DFT code (2 atoms): 15 s on 16 vCPUs (AMD EPYC).", "r²SCAN+rVV10 relaxation of a slab in our DFT code, 3 runs (60 to 170 atoms): 74 to 762 s each on 16 vCPUs (Intel Xeon).", "r²SCAN+rVV10 single point of a slab in our DFT code (170 atoms): 432 s on 60 vCPUs (AMD EPYC).", "r²SCAN+rVV10 single point of a slab in our DFT code, 2 runs (60 to 110 atoms): 251 to 352 s each on 16 vCPUs (Intel Xeon)."]}